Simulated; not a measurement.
{"formula": "NpOAt", "space_group": "P4/nmm", "property": "Bader charges", "method": {"name": "r²SCAN+rVV10, with Bader's analysis of the density", "program": "our DFT code", "known_error": "In our tests on over 100 crystals, our DFT code's and VASP's mean charges of an element differed by 0.01 e in the median, and by about 0.3 e at most, in perchlorates, where our DFT code's match a calculation with all the electrons."}, "notes": ["A Bader charge is not an oxidation state: in a salt it's usually smaller, and in an alloy it also counts how the atoms share the space.", "Our own script averages the atoms' charges, and gives any maximum of the density on a bond between two like atoms of a non-metal or metalloid to those atoms.", "The values leave out spin–orbit coupling.", "The remaining notes are on the crystal's structure and ground state.", "Nearly all the compounds of At from which the hull is built are copies of like elements' compounds, so a missing competing phase is likelier than usual.", "Spin–orbit coupling, left out unless a result names it, is strong in At. In our r²SCAN tests it raised four astatides' formation energies by 0.2 eV per At atom, lowered KAtF₄'s by as much, and narrowed the astatides' gaps by up to 0.9 eV.", "A partly filled 5f shell has several states in r²SCAN, and a calculation can end in one that is up to 0.1 eV per atom above the lowest, with another gap and another ranking of the magnetic orders.", "The ground state's moments on neptunium are the spins alone, without the orbital moments that spin–orbit coupling brings. The real moments on neptunium, and their order, may be quite different, or they may vanish.", "r²SCAN puts the filled 5f levels of neptunium too high and the empty ones too low, so the real gap may be much wider than r²SCAN's.", "With spin–orbit coupling a gap in r²SCAN+rVV10 is usually too narrow, so it needn't be nearer the real one than the gap without.", "r²SCAN+rVV10 can choose the wrong magnetic order, or give one to a crystal that really has none."], "caution": "The crystal's structure or ground state is in some doubt; see the notes after the results.", "structure": {"origin_choice": 2, "cell": {"a": 4.12, "c": 9.238}, "sites": [["Np", "2c", 0.25, 0.25, 0.1194], ["O", "2a", 0.75, 0.25, 0], ["At", "2c", 0.25, 0.25, 0.6729]], "relaxed_in": "r²SCAN+rVV10", "starting_structure": "a guess, made by putting other elements into another crystal's structure, with its cell estimated from like compounds, by learned potentials and a fit to DFT's volumes"}, "values": {"mean_charges_e": {"Np": 1.99, "O": -1.35, "At": -0.63}, "mean_basin_volumes_Å3": {"Np": 20.3, "O": 12.0, "At": 46.1}}, "ground_state": {"method": "r²SCAN+rVV10", "program": "our DFT code", "energy_above_hull_meV_per_atom": 0, "magnetic_order": "antiferromagnetic", "kind_of_order_is_decided_in_this_method": false}, "notes_on_the_results": {"notes": ["The remaining notes are on the crystal's structure and ground state.", "The magnetic order is undecided, since the states that were compared may fill their orbitals differently.", "Relaxing the crystal in its magnetic order failed or led to another order, so its structure is not its own minimum.", "An earlier run with moments ended about 12 meV per atom below the ground state that is given, in a state of the electrons that the final runs didn't find again. So the crystal's energy is probably too high by about that, and the differences between its magnetic orders are in doubt."]}, "run_times": {"this_property": ["Our DFT code, r²SCAN+rVV10 single point with Bader charges (12 atoms, 126 k-points, spin-polarised): 68 s on 16 vCPUs (Intel Xeon)."]}}